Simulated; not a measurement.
{"reaction": "Ti(CH3)Cl3 + Al(N(CH3)2)3 → Ti(N(CH3)2)Cl3 + Al(N(CH3)2)2(CH3)", "what": "Exchange of ligands in the gas: CH3 on Ti changes places with N(CH3)2 on the Al of Al(N(CH3)2)3.", "about": "One reaction of two uncharged molecules in the gas. The first is a precursor for atomic layer or chemical vapour deposition, a fragment of one or the product of its earlier exchanges, and the other a co-reactant, etchant, by-product or radical that it may meet. Such reactions run where doses overlap, and are only analogues of those on a surface. The reaction was listed by rule, so the same pair may react faster in another way, and its molecules may never have been made. Each is taken as a monomer, though some, such as BH3 and many of Al's, dimerise. Formulas show which atoms are joined, and no multiple bonds.", "method": {"program": "PySCF 2.15.1, in Gaussian basis sets with density fitting. Elements beyond Kr have scalar-relativistic core potentials, and lighter ones no relativity.", "search": "The learned potential OrbMol-v2 searched each molecule's shapes, conformers and spins. It sought the path from random guesses with the bonds half made, and by drawing the free molecules together, and followed each saddle down on both sides. Isomers of one complex are taken to interconvert freely.", "structures": "The lowest few forms of each molecule and the lowest path's saddles were relaxed in ωB97X-D3(BJ), in def2-TZVP with def2-SVP on C and H. So were that path's intermediates, and the reactants' complex and the deepest one where the potential binds them by over 34 kJ/mol, in one whole spin. That functional also gave the harmonic vibrations (by finite differences), the dipoles, the Mayer bond orders and the Hirshfeld charges, whose free atoms are spherical, spin-restricted Hartree–Fock ones.", "energies": "Single points on those structures in def2-TZVPD, with no counterpoise correction. ωB97M-V is the main method, and each molecule has the spin that is lowest in it. Open shells are unrestricted, and so is a singlet saddle, pair's complex or molecule with a partly filled d shell, where ωB97X-D3(BJ) finds that lower. Those states were tested for stability only in that functional, from which the others start. The d⁰ molecules of Cr, Ru and Os were tested too, unless a doubt says otherwise, but are taken as open shells only where all four functionals prefer that by 8 kJ/mol or more, since exact exchange favours it. Other singlet molecules are restricted and untested. r²SCAN has no exact exchange, and usually puts barriers too low. Spin–orbit coupling is left out, but for the levels of free O, OH and halogen atoms, which are from separate first-order PBE0 runs in our DFT code.", "thermal_terms": "Ideal gases at 1 bar, of rigid rotors with unscaled harmonic vibrations, each in one conformer. The entropy of modes under about 100 cm⁻¹ is damped by Grimme's formula. All the methods share these terms.", "rates": "Transition-state theory from the free reactants over each saddle, with Eckart's tunnelling. That is in series with their meeting, as hard spheres 5 Å across, and with the products' parting, by detailed balance with such a meeting (or for a single product, with its falling apart at kT/h). They're forward rates, in the limit of high pressure, with any complex in a steady state. An error of 10 kJ/mol changes one eightfold at 300 °C. The shared entropies' error can be tenfold too, and isn't in the spread."}, "known_errors": ["Against measurements on small molecules, ωB97M-V missed three of our five marks. Its reaction enthalpies are off by 7 kJ/mol on average (8%) in 27 cases with no transition metal, which passed, and by 20 (24%) in 14 with one, which missed. Its 16 rates of abstraction are off threefold on average, which passed. Its 12 other rates are off twentyfold, and their changes between like cases by 106%, which missed. The worst are its only two of transition metals: Ti(NMe2)4 with NH3 is ten million times too slow, for no known reason, and Fe(CO)4 with H2, which changes spin, 20,000 times too fast. Its 20 activation energies are off by 7 kJ/mol (42%), which missed. In that order CCSD(T), which lacks that Ti case, is off by 6%, 16%, elevenfold, eightfold and 21%. Four more cases have no calculated rate. Nearly all the rates are of silanes and germanes, and none is of Mo, W, Ru, Rh or Ir, nor of an exchange between centres, a silylation, an addition to an oxo or a transfer of O.", "In 47 random cases with a rate, most of them small, a separate search from other random starts gave one over ten times higher in 1 (2%), by 300,000 times, and over ten times lower in 2.", "DFT refines only the potential's lowest saddle for a stage, unless that fails. "], "molecules": {"Ti(CH3)Cl3": {"spin": "singlet", "reacting_bonds": ["Ti–C 2.01 Å, order 1.20"], "dipole_D": 1.74, "symmetry_number": 3}, "Al(N(CH3)2)3": {"spin": "singlet", "reacting_bonds": ["Al–N 1.78 Å, order 1.11"], "charges_e": ["Al +0.58"], "dipole_D": 0.0, "symmetry_number": 6}, "Ti(N(CH3)2)Cl3": {"spin": "singlet", "reacting_bonds": ["Ti–N 1.81 Å, order 1.24"], "dipole_D": 4.41, "symmetry_number": 1}, "Al(N(CH3)2)2(CH3)": {"spin": "singlet", "reacting_bonds": ["Al–C 1.95 Å, order 1.10"], "charges_e": ["Al +0.57"], "dipole_D": 0.17, "symmetry_number": 2}}, "reaction_enthalpy_at_298_K_kJ_mol": {"ωB97M-V": -42.0, "PW6B95-D3(BJ)": -47.0, "PBE0-D3(BJ)": -50.5, "r²SCAN-D4": -51.9, "range": "9.9 kJ/mol, 21% of their mean size", "signs": "agree"}, "of_which_zero_point_kJ_mol": 1.5, "reaction_entropy_at_298_K_J_mol_K": 24.7, "ωB97M-V_reaction_free_energy_at_1_bar_kJ_mol": {"100 °C": -50.8, "200 °C": -52.5, "300 °C": -54.2, "400 °C": -55.8}, "paths": [{"whole_spin": "singlet", "tries": 235, "path": "The lowest found. A lower one may exist.", "stages": [{"imaginary_mode_cm-1": "112i", "enthalpy_over_the_free_reactants_at_298_K_kJ_mol": {"ωB97M-V": -11.3, "PW6B95-D3(BJ)": -26.9, "PBE0-D3(BJ)": -18.4, "r²SCAN-D4": -10.9, "range": "16.0 kJ/mol, 95% of their mean size", "signs": "agree"}, "of_which_zero_point_kJ_mol": 12.2, "entropy_at_298_K_J_mol_K": -223.4, "parting": ["Ti–C 2.16 Å, order 0.98", "Al–N 2.04 Å, order 0.49"], "forming": ["Ti–N 1.95 Å, order 0.83", "Al–C 2.40 Å, order 0.29"], "other_bonds_between_the_two": ["Cl–Al 2.68 Å, order 0.30"], "charge_on_the_first_reactants_atoms_e": -0.11, "structure_Å": "Ti 0.00 0.00 0.00; C -1.84 0.87 -0.70; H -2.31 1.84 -0.42; H -2.30 0.17 0.04; H -2.18 0.58 -1.70; Cl -0.37 1.72 1.55; Cl 0.59 -1.37 1.65; Cl -0.26 -1.55 -1.58; Al -0.17 2.56 -0.99; C 0.15 4.84 0.89; H 1.03 4.87 1.58; H -0.13 5.89 0.68; H -0.68 4.38 1.45; N 0.44 4.12 -0.33; C 1.44 4.80 -1.12; H 1.13 5.82 -1.41; H 1.65 4.25 -2.06; H 2.40 4.90 -0.57; C -1.04 1.81 -3.69; H -0.43 1.94 -4.60; H -0.87 0.78 -3.33; H -2.10 1.87 -4.00; N -0.72 2.80 -2.68; C -1.03 4.13 -3.17; H -0.89 4.88 -2.38; H -2.08 4.20 -3.52; H -0.39 4.42 -4.03; C 2.43 1.62 -0.01; H 2.95 2.45 -0.51; H 2.05 1.97 0.95; H 3.13 0.79 0.14; N 1.31 1.16 -0.88; C 1.84 0.83 -2.22; H 2.30 1.74 -2.65; H 2.61 0.05 -2.13; H 1.05 0.48 -2.88"}], "lowest_complexes_found": [{"what": "the products' complex", "enthalpy_over_the_free_reactants_at_298_K_kJ_mol": {"ωB97M-V": -181.6, "PW6B95-D3(BJ)": -188.5, "PBE0-D3(BJ)": -188.8, "r²SCAN-D4": -183.6, "range": "7.2 kJ/mol, 4% of their mean size", "signs": "agree"}, "entropy_at_298_K_J_mol_K": -188.6, "parting": ["Ti–C 4.05 Å, order 0.00", "Al–N 3.68 Å, order 0.00"], "forming": ["Ti–N 1.82 Å, order 1.30", "Al–C 1.95 Å, order 1.15"], "other_bonds_between_the_two": ["Ti–N 2.06 Å, order 0.68", "Cl–Al 2.23 Å, order 0.70"], "charge_on_the_first_reactants_atoms_e": -0.29}, {"what": "the reactants' complex", "enthalpy_over_the_free_reactants_at_298_K_kJ_mol": {"ωB97M-V": -123.7, "PW6B95-D3(BJ)": -127.3, "PBE0-D3(BJ)": -124.9, "r²SCAN-D4": -117.0, "range": "10.3 kJ/mol, 8% of their mean size", "signs": "agree"}, "entropy_at_298_K_J_mol_K": -194.3, "parting": ["Ti–C 2.02 Å, order 1.25", "Al–N 1.96 Å, order 0.57"], "forming": ["Ti–N 2.05 Å, order 0.70", "Al–C 3.84 Å, order 0.00"], "other_bonds_between_the_two": ["Cl–Al 2.23 Å, order 0.70"], "charge_on_the_first_reactants_atoms_e": -0.07}]}], "rates": {"°C": [100, 200, 300, 400], "log10_rate_constant_cm3_per_molecule_and_s": {"ωB97M-V": [-16.5, -16.7, -16.7, -16.7], "PW6B95-D3(BJ)": [-14.3, -14.9, -15.3, -15.5], "PBE0-D3(BJ)": [-15.5, -15.9, -16.1, -16.2], "r²SCAN-D4": [-16.6, -16.7, -16.7, -16.7], "range": [2.3, 1.8, 1.4, 1.2]}, "ωB97M-V_log10_chance_per_collision": [-6.9, -7.1, -7.2, -7.2], "ωB97M-V_limited_at_300_°C_by": "a saddle", "ωB97M-V_tunnelling_factor_at_the_highest_saddle": [1.0, 1.0, 1.0, 1.0]}, "doubts": ["Some of these results are doubtful; see the notes after them."], "notes_on_the_results": {"doubts": ["Its highest saddle lies below the free reactants in electronic energy, where transition-state theory overstates the rate. No barrier was sought on the way into the complex before it.", "At 100 °C and 1 bar a complex's free energy in ωB97M-V is 60 kJ/mol under both the free reactants' and the products'. So once collisions have cooled it the pair can be held there, and the products may come far more slowly than this rate, which counts only free reactants."]}, "run_times": ["search over shapes, conformers and spins, with the learned potential OrbMol-v2, 3 runs (8 to 23 atoms): 20 to 64 s each on 4 vCPUs (AMD EPYC, Intel Xeon).", "ωB97X-D3(BJ) relaxations and vibrations, and single points in four functionals, in PySCF, 3 runs (8 to 23 atoms): 237 to 1,244 s each on 8 vCPUs (AMD EPYC, Intel Xeon).", "search over shapes, conformers and spins, with the learned potential OrbMol-v2 (28 atoms): 123 s on 16 vCPUs (AMD EPYC).", "ωB97X-D3(BJ) relaxations and vibrations, and single points in four functionals, in PySCF (28 atoms): 1,302 s on 16 vCPUs (AMD EPYC).", "search for a reaction's path, with the learned potential OrbMol-v2, 2 runs (36 atoms): 3,284 to 4,023 s each on 16 vCPUs (AMD EPYC).", "ωB97X-D3(BJ) saddle search and vibrations, and single points in four functionals, in PySCF (36 atoms): 6,898 s on 32 vCPUs (AMD EPYC).", "ωB97X-D3(BJ) relaxation of a complex, its vibrations, and single points in four functionals, in PySCF, 2 runs (36 atoms): 10,150 to 10,717 s each on 32 vCPUs (AMD EPYC, Intel Xeon)."]}